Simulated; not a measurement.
{"series": "Adsorption of the metal carbonyls on hydroxylated anatase TiO₂(001), with 4.7 terminal OH per nm²", "what_changes": "the metal", "about": "These values are gathered from the members' own records, and the series may have further members that aren't given here. A pair of members is compared in the methods that have both. The methods disagree on it if two put it in opposite orders, each by more than any stated margin, and it's otherwise too close to tell if one is within that margin. Signs are counted likewise. A percentage is null where the mean size is within the margin. Agreement between methods doesn't show that they're right.", "quantities": [{"quantity": "adsorption energy, in eV", "methods_and_checks": ["Plane-wave PAW DFT, with one adsorbate in a periodic slab's cell. A learned potential proposed the poses, r²SCAN+rVV10 relaxed the best, and the other functionals took its lowest structure, which they relaxed again on metals and left as it was elsewhere, so another form may be lower in them. Each value is for the lowest structure found in which the adsorbate stays whole, counted from the clean slab and the free adsorbate, and is negative for binding. A member that reacted in every start, or in effect in its lowest structure, is missing. Reactions weren't searched for and no barrier was calculated, so a member with no remark on a lower product may be only metastable too. Members can also differ in their cell, as each one's coverage shows, and unlike surfaces in their slab's thickness and in how fully they're ended."], "members": [{"member": "Cr(CO)6", "note": "0.8 per nm²; hydrogen-bonded; its class is unchecked against measurements", "r²SCAN+rVV10": -0.55, "rev-vdW-DF2": -0.42, "RPBE-D3": -0.55, "HSE06-D3": -0.69, "ωB97M-V": -0.58}, {"member": "Mo(CO)6", "note": "0.8 per nm²; hydrogen-bonded; its class is unchecked against measurements", "r²SCAN+rVV10": -0.58, "rev-vdW-DF2": -0.43, "RPBE-D3": -0.57, "HSE06-D3": -0.74, "ωB97M-V": -0.61}, {"member": "W(CO)6", "note": "0.8 per nm²; hydrogen-bonded; its class is unchecked against measurements", "r²SCAN+rVV10": -0.59, "rev-vdW-DF2": -0.44, "RPBE-D3": -0.58, "HSE06-D3": -0.76, "ωB97M-V": -0.62}], "agreement": {"margin": 0.05, "all methods": {"on_each_member's_sign": {"agree": 3, "disagree": 0}, "on_each_pair's_order": {"agree": 0, "disagree": 0, "too_close_to_tell": 3}}, "rev-vdW-DF2 against r²SCAN+rVV10": {"on_each_member's_sign": {"agree": 3, "disagree": 0}, "on_each_pair's_order": {"agree": 0, "disagree": 0, "too_close_to_tell": 3}, "mean_difference": 0.143, "mean_absolute_difference_as_percent_of_the_mean_size": 25.0, "mean_absolute_difference_in_changes_between_members_as_percent_of_their_mean_size": null}, "RPBE-D3 against r²SCAN+rVV10": {"on_each_member's_sign": {"agree": 3, "disagree": 0}, "on_each_pair's_order": {"agree": 0, "disagree": 0, "too_close_to_tell": 3}, "mean_difference": 0.00667, "mean_absolute_difference_as_percent_of_the_mean_size": 1.2, "mean_absolute_difference_in_changes_between_members_as_percent_of_their_mean_size": null}, "HSE06-D3 against r²SCAN+rVV10": {"on_each_member's_sign": {"agree": 3, "disagree": 0}, "on_each_pair's_order": {"agree": 0, "disagree": 0, "too_close_to_tell": 3}, "mean_difference": -0.157, "mean_absolute_difference_as_percent_of_the_mean_size": 27.3, "mean_absolute_difference_in_changes_between_members_as_percent_of_their_mean_size": null}, "ωB97M-V against r²SCAN+rVV10": {"on_each_member's_sign": {"agree": 3, "disagree": 0}, "on_each_pair's_order": {"agree": 0, "disagree": 0, "too_close_to_tell": 3}, "mean_difference": -0.03, "mean_absolute_difference_as_percent_of_the_mean_size": 5.2, "mean_absolute_difference_in_changes_between_members_as_percent_of_their_mean_size": null}}}]}